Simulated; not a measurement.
{"reaction": "PtH(CH3)(cod) + AlH3 → PtH2(cod) + AlH2(CH3)", "what": "Exchange of ligands in the gas: CH3 on Pt changes places with H on the Al of AlH3.", "abbreviations": {"cod": "1,5-cyclooctadiene, C8H12"}, "about": "One reaction of two uncharged molecules in the gas. The first is a precursor for atomic layer or chemical vapour deposition, a fragment of one or the product of its earlier exchanges, and the other a co-reactant, etchant, by-product or radical that it may meet. Such reactions run where doses overlap, and are only analogues of those on a surface. The reaction was listed by rule, so the same pair may react faster in another way, and its molecules may never have been made. Each is taken as a monomer, though some, such as BH3 and many of Al's, dimerise. Formulas show which atoms are joined, and no multiple bonds.", "method": {"program": "PySCF 2.15.1, in Gaussian basis sets with density fitting. Elements beyond Kr have scalar-relativistic core potentials, and lighter ones no relativity.", "search": "The learned potential OrbMol-v2 searched each molecule's shapes, conformers and spins. It sought the path from random guesses with the bonds half made, and by drawing the free molecules together, and followed each saddle down on both sides. Isomers of one complex are taken to interconvert freely.", "structures": "The lowest few forms of each molecule and the lowest path's saddles were relaxed in ωB97X-D3(BJ), in def2-TZVP with def2-SVP on C and H. So were that path's intermediates, and the reactants' complex and the deepest one where the potential binds them by over 34 kJ/mol, in one whole spin. That functional also gave the harmonic vibrations (by finite differences), the dipoles, the Mayer bond orders and the Hirshfeld charges, whose free atoms are spherical, spin-restricted Hartree–Fock ones.", "energies": "Single points on those structures in def2-TZVPD, with no counterpoise correction. ωB97M-V is the main method, and each molecule has the spin that is lowest in it. Open shells are unrestricted, and so is a singlet saddle, pair's complex or molecule with a partly filled d shell, where ωB97X-D3(BJ) finds that lower. Those states were tested for stability only in that functional, from which the others start. The d⁰ molecules of Cr, Ru and Os were tested too, unless a doubt says otherwise, but are taken as open shells only where all four functionals prefer that by 8 kJ/mol or more, since exact exchange favours it. Other singlet molecules are restricted and untested. r²SCAN has no exact exchange, and usually puts barriers too low. Spin–orbit coupling is left out, but for the levels of free O, OH and halogen atoms, which are from separate first-order PBE0 runs in our DFT code.", "thermal_terms": "Ideal gases at 1 bar, of rigid rotors with unscaled harmonic vibrations, each in one conformer. The entropy of modes under about 100 cm⁻¹ is damped by Grimme's formula. All the methods share these terms.", "rates": "Transition-state theory from the free reactants over each saddle, with Eckart's tunnelling. That is in series with their meeting, as hard spheres 5 Å across, and with the products' parting, by detailed balance with such a meeting (or for a single product, with its falling apart at kT/h). They're forward rates, in the limit of high pressure, with any complex in a steady state. An error of 10 kJ/mol changes one eightfold at 300 °C. The shared entropies' error can be tenfold too, and isn't in the spread."}, "known_errors": ["Against measurements on small molecules, ωB97M-V missed three of our five marks. Its reaction enthalpies are off by 7 kJ/mol on average (8%) in 27 cases with no transition metal, which passed, and by 20 (24%) in 14 with one, which missed. Its 16 rates of abstraction are off threefold on average, which passed. Its 12 other rates are off twentyfold, and their changes between like cases by 106%, which missed. The worst are its only two of transition metals: Ti(NMe2)4 with NH3 is ten million times too slow, for no known reason, and Fe(CO)4 with H2, which changes spin, 20,000 times too fast. Its 20 activation energies are off by 7 kJ/mol (42%), which missed. In that order CCSD(T), which lacks that Ti case, is off by 6%, 16%, elevenfold, eightfold and 21%. Four more cases have no calculated rate. Nearly all the rates are of silanes and germanes, and none is of Mo, W, Ru, Rh or Ir, nor of an exchange between centres, a silylation, an addition to an oxo or a transfer of O.", "In 47 random cases with a rate, most of them small, a separate search from other random starts gave one over ten times higher in 1 (2%), by 300,000 times, and over ten times lower in 2.", "DFT refines only the potential's lowest saddle for a stage, unless that fails. "], "molecules": {"PtH(CH3)(cod)": {"spin": "singlet", "reacting_bonds": ["Pt–C 2.06 Å, order 0.91"], "charges_e": ["Pt +0.27"], "dipole_D": 4.08, "symmetry_number": 1}, "AlH3": {"spin": "singlet", "reacting_bonds": ["Al–H 1.59 Å, order 0.95"], "charges_e": ["Al +0.49"], "dipole_D": 0.0, "symmetry_number": 6}, "PtH2(cod)": {"spin": "singlet", "reacting_bonds": ["Pt–H 1.59 Å, order 0.91"], "charges_e": ["Pt +0.17"], "dipole_D": 4.55, "symmetry_number": 2}, "AlH2(CH3)": {"spin": "singlet", "reacting_bonds": ["Al–C 1.95 Å, order 1.07"], "charges_e": ["Al +0.52"], "dipole_D": 0.82, "symmetry_number": 2}}, "reaction_enthalpy_at_298_K_kJ_mol": {"ωB97M-V": -46.4, "PW6B95-D3(BJ)": -44.6, "PBE0-D3(BJ)": -45.1, "r²SCAN-D4": -46.1, "range": "1.8 kJ/mol, 4% of their mean size", "signs": "agree"}, "of_which_zero_point_kJ_mol": 1.7, "reaction_entropy_at_298_K_J_mol_K": 22.7, "ωB97M-V_reaction_free_energy_at_1_bar_kJ_mol": {"100 °C": -54.8, "200 °C": -57.0, "300 °C": -59.1, "400 °C": -61.2}, "paths": [{"whole_spin": "singlet", "tries": 208, "path": "The lowest found. A lower one may exist.", "stages": [{"imaginary_mode_cm-1": "132i", "enthalpy_over_the_free_reactants_at_298_K_kJ_mol": {"ωB97M-V": -65.5, "PW6B95-D3(BJ)": -68.8, "PBE0-D3(BJ)": -70.1, "r²SCAN-D4": -67.9, "range": "4.6 kJ/mol, 7% of their mean size", "signs": "agree"}, "of_which_zero_point_kJ_mol": 9.4, "entropy_at_298_K_J_mol_K": -168.6, "parting": ["Pt–C 2.11 Å, order 0.76", "Al–H 1.63 Å, order 0.76"], "forming": ["Pt–H 2.45 Å, order 0.14", "Al–C 2.40 Å, order 0.32"], "other_bonds_between_the_two": ["Pt–Al 2.64 Å, order 0.38"], "charge_on_the_first_reactants_atoms_e": 0.32, "structure_Å": "Pt 0.00 0.00 0.00; C -1.81 -0.88 0.63; H -2.36 -1.67 0.07; H -1.82 -1.17 1.69; H -2.45 0.00 0.49; C 2.02 0.71 -0.60; H 2.19 0.21 -1.55; C 1.12 1.78 -0.60; H 0.70 2.08 -1.57; C 0.95 2.80 0.50; H 1.69 3.61 0.38; H -0.04 3.27 0.36; C 1.03 2.22 1.93; H 0.52 2.92 2.62; H 2.07 2.18 2.27; C 0.39 0.85 2.07; H -0.60 0.82 2.53; C 1.08 -0.34 1.96; H 0.60 -1.25 2.35; C 2.55 -0.48 1.62; H 2.71 -1.52 1.32; H 3.15 -0.32 2.53; C 3.04 0.45 0.49; H 3.93 -0.01 0.03; H 3.39 1.41 0.90; H -0.58 -0.11 -1.47; Al -0.39 -2.60 -0.27; H -1.22 -3.08 -1.55; H -0.54 -3.43 1.09; H 1.13 -2.10 -0.54"}, {"no_saddle_in_DFT": "The potential has one between an intermediate with both the old and the new bonds and the products' complex. DFT converged one from it, but its descents didn't reach those minima.", "electronic_energy_of_the_potentials_saddle_over_the_free_reactants_kJ_mol": {"ωB97M-V": -93.7, "PW6B95-D3(BJ)": -94.6, "PBE0-D3(BJ)": -100.2, "r²SCAN-D4": -97.0, "range": "6.5 kJ/mol, 7% of their mean size", "signs": "agree"}}], "lowest_complexes_found": [{"what": "the products' complex", "enthalpy_over_the_free_reactants_at_298_K_kJ_mol": {"ωB97M-V": -163.7, "PW6B95-D3(BJ)": -160.7, "PBE0-D3(BJ)": -174.4, "r²SCAN-D4": -172.6, "range": "13.7 kJ/mol, 8% of their mean size", "signs": "agree"}, "entropy_at_298_K_J_mol_K": -159.6, "parting": ["Pt–C 3.83 Å, order 0.00", "Al–H 1.82 Å, order 0.40"], "forming": ["Pt–H 1.75 Å, order 0.49", "Al–C 1.96 Å, order 1.08"], "other_bonds_between_the_two": ["Pt–Al 2.49 Å, order 0.47", "Pt–H 1.75 Å, order 0.50"], "charge_on_the_first_reactants_atoms_e": 0.06}, {"what": "the reactants' complex", "enthalpy_over_the_free_reactants_at_298_K_kJ_mol": {"ωB97M-V": -103.8, "PW6B95-D3(BJ)": -107.1, "PBE0-D3(BJ)": -117.3, "r²SCAN-D4": -115.6, "range": "13.5 kJ/mol, 12% of their mean size", "signs": "agree"}, "entropy_at_298_K_J_mol_K": -168.1, "parting": ["Pt–C 2.07 Å, order 0.92", "Al–H 1.78 Å, order 0.51"], "forming": ["Pt–H 1.78 Å, order 0.40", "Al–C 3.21 Å, order 0.00"], "other_bonds_between_the_two": ["Pt–Al 2.50 Å, order 0.45", "H–Al 1.78 Å, order 0.48"], "charge_on_the_first_reactants_atoms_e": 0.19}, {"what": "an intermediate with both the old and the new bonds", "enthalpy_over_the_free_reactants_at_298_K_kJ_mol": {"ωB97M-V": -98.1, "PW6B95-D3(BJ)": -94.8, "PBE0-D3(BJ)": -106.8, "r²SCAN-D4": -104.2, "range": "12.0 kJ/mol, 12% of their mean size", "signs": "agree"}, "entropy_at_298_K_J_mol_K": -160.7, "parting": ["Pt–C 2.34 Å, order 0.44", "Al–H 1.83 Å, order 0.38"], "forming": ["Pt–H 1.72 Å, order 0.50", "Al–C 2.13 Å, order 0.62"], "other_bonds_between_the_two": ["Pt–Al 2.48 Å, order 0.44"], "charge_on_the_first_reactants_atoms_e": 0.21}]}], "rates": {"°C": [100, 200, 300, 400], "log10_rate_constant_cm3_per_molecule_and_s": {"ωB97M-V": [-9.4, -9.3, -9.4, -9.8], "PW6B95-D3(BJ)": [-9.4, -9.3, -9.4, -9.6], "PBE0-D3(BJ)": [-9.4, -9.3, -9.3, -9.6], "r²SCAN-D4": [-9.4, -9.3, -9.4, -9.7], "range": [0.0, 0.0, 0.1, 0.2]}, "ωB97M-V_log10_chance_per_collision": [0.0, 0.0, -0.2, -0.5], "ωB97M-V_limited_at_300_°C_by": "the reactants' meeting, so this is only a ceiling, and the need to line up can make the real rate far lower", "ωB97M-V_tunnelling_factor_at_the_highest_saddle": [1.0, 1.0, 1.0, 1.0]}, "doubts": ["Some of these results are doubtful; see the notes after them."], "notes_on_the_results": {"doubts": ["A stage of the singlet path has no saddle in DFT, and its rate takes that stage to be no bottleneck.", "Its highest saddle lies below the free reactants in electronic energy, where transition-state theory overstates the rate. No barrier was sought on the way into the complex before it."]}, "run_times": ["search over shapes, conformers and spins, with the learned potential OrbMol-v2 (26 atoms): 114 s on 16 vCPUs (Intel Xeon).", "ωB97X-D3(BJ) relaxations and vibrations, and single points in four functionals, in PySCF, 2 runs (23 to 26 atoms): 1,643 to 2,354 s each on 8 vCPUs (AMD EPYC).", "search over shapes, conformers and spins, with the learned potential OrbMol-v2, 3 runs (4 to 23 atoms): 13 to 60 s each on 4 vCPUs (AMD EPYC, Intel Xeon).", "ωB97X-D3(BJ) relaxations and vibrations, and single points in four functionals, in PySCF, 2 runs (4 to 7 atoms): 15 to 45 s each on 4 vCPUs (AMD EPYC).", "search for a reaction's path, with the learned potential OrbMol-v2, 2 runs (30 atoms): 1,592 to 1,691 s each on 16 vCPUs (AMD EPYC, Intel Xeon).", "ωB97X-D3(BJ) saddle search and vibrations, and single points in four functionals, in PySCF, 2 runs (30 atoms): 3,771 to 27,841 s each on 16 vCPUs (AMD EPYC).", "ωB97X-D3(BJ) relaxation of a complex, its vibrations, and single points in four functionals, in PySCF, 3 runs (30 atoms): 3,616 to 3,741 s each on 16 vCPUs (AMD EPYC)."]}